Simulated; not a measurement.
{"series": "Thermal ALD from NiCp2 and Si2Cl6 and then H2", "what_changes": "the film or its face", "about": "These values are gathered from the members' own records, and the series may have further members that aren't given here. A pair of members is compared in the methods that have both. The methods disagree on it if two put it in opposite orders, each by more than any stated margin, and it's otherwise too close to tell if one is within that margin. Signs are counted likewise. A percentage is null where the mean size is within the margin. Agreement between methods doesn't show that they're right.", "quantities": [{"quantity": "the lowest temperature at which the film grows, limited or not, in K", "methods_and_checks": ["Our own mean-field simulations of thermal ALD on one face of the film, every 25 °C from 50 to 650 °C, with rate constants from plane-wave DFT: rev-vdW-DF2's structures and vibrations, and each functional's single points. Doses are 10 Pa of the precursor for 2 s and 100 Pa of each co-reactant for 10 s. optB88-vdW is close kin to rev-vdW-DF2, and RPBE has no dispersion, which can give a molecule a false barrier to landing. The model has only the film's own surface and buries free carbon only where a quantity says so, so it can miss the decomposition that ends a real window. It assumes that by-products never return, so that an uphill cycle can run, that a dose of Si or B limits itself, and that just one layer of a compound film can react in a cycle, and mixes freely. It also assumes that H and a co-reactant's own species don't crowd the precursor's, though in DFT's layers they do. Many windows rest on that, so a note gives rev-vdW-DF2's value with shared crowding where it differs. Each cycle has its own list of steps, whose choice can change a carbon-bearing precursor's growth hundreds of times, and decide whether there is any. A full layer can jam, since a step's products need their whole size in it, which can give a false lack of growth. Growth can be very sensitive to those sizes: making one residue 7% smaller cut one cycle's a hundredfold, and giving fragments that differ only in H their own sizes, in place of one, moved some onsets by over 200 K, in several functionals alike. Growth counts as the film's where it's near its composition, the precursor doesn't go on depositing with its residues, and no one foreign solid stays favoured, with over one atom a nm² of its foreign elements on the face, through all the doses (in unlimited growth, the precursor's) of the last cycle, or of most of the last ones where they swing. One usually is after some dose, so a real film may be impure. Growth doesn't count as self-limited where a longer dose of the precursor, or of a co-reactant with Al or Zn, was found to raise the deposit steeply, to several layers. All four functionals put every checked deposition from a halide, a carbonyl or RuO4 too far uphill, by about half of its enthalpy's mean size, so a lack of growth, or etching, may be false even where they agree. This model missed our pass mark against published processes (70% of each outcome right, and temperatures within 50 K, better than guessing their median and 75% in order). So did an earlier version, whose cases guided its changes. It ran at its own doses, on flat faces, and is fitted to no case, but wasn't built blind to any. Growth counted, self-limited or not, at any temperature that the paper tried, unless one foreign solid stayed favoured. The figures are rev-vdW-DF2's. Its new cases are too few for a pass. Of 6 processes that grew the metal, it grew it in 3, but all of those are just old cases with one more dose. In 6 that grew an oxide or a nitride, it grew no metal, but nothing else either. For 7 precursors, its temperatures of decomposition were a mean 219 K from the published ones (42% of the absolute temperature; +162 K with its sign), or 120 K (23%; +40 K) if their carbon can become graphite, against 85 K for guessing their median. Many of the published ones are only upper bounds, and one is disputed. On the old cases, which are no test of the changes, it grew the metal in 19 of the 24 that did (RPBE in 4, and rev-vdW-DF2 in 2 if every adsorbate crowds every other), and wrongly in 3 of the 11 that didn't. It was off by 78 K (16%; +58 K) in 18 lowest reported temperatures of growth, against 47 K for guessing, and by 267 K (50%; +255 K) in 8 of decomposition, or 126 K (24%; +37 K) with graphite, against 86 K. Temperatures outside 50 to 650 °C count as those ends, and without graphite 9 of the 15 precursors didn't decompose below 650 °C. Most of the processes that grew the metal burn the ligands of Ru, Rh or Ir, and none confirms the model's growth from a chloride, or of a silicide or an aluminide. The model also missed our pass mark on published processes for Co, Cu, Ni, Pt, W and four nitrides, with no silicide or aluminide among them. They were listed beforehand, but the model was then changed after runs on closely related cycles, and a few weren't calculated. In rev-vdW-DF2 it grew the metal in 13 of 15 that did (7 if every adsorbate crowds every other, and 4 in RPBE), though two of those were only a Cu precursor's own decomposition. The count stayed at 13 until more of nitrogen's steps were added, which made it 14, but that came after these results had been seen, so the gain is no test. It grew the metal in just 2 of 12 more that had been set aside as poorer tests. It grew a conducting nitride in 2 of 10 that did, and only from 450 °C. Of 28 that gave an oxide, another nitride or nothing, it wrongly grew the conductor in 11 (4 with that crowding), and nothing in 14. With O₂ or O₃ as the only co-reactant, all 12 processes of Co, Cu, Ni and W really gave oxides, but it gave the metal in 7. It was off by a mean 122 K (23% of the absolute temperature; +89 K with its sign) in 11 lowest reported temperatures of growth, most of all on the nitrides, against 79 K for guessing their median. In 11 temperatures of decomposition, many only bounds and none on Cu or Ni, it was off by 264 K (51%; +264 K), or 135 K (26%; +84 K) with graphite, against 66 K. Those figures count as 650 °C the 2 that didn't grow below that, and the 7 that didn't decompose (1 with graphite)."], "members": [{"member": "NiSi(010)", "note": "None up to 923 K in rev-vdW-DF2, optB88-vdW and RPBE. The cycles already deposit from 598 K in rev-vdW-DF2 (solid C), and only the favouring of that solid keeps this from counting. How much of it would form wasn't calculated. At 525 to 575 °C in r²SCAN+rVV10 the deposit's ratio of Si to Ni is over an eighth off 1, so some or all of it is another silicide or the metal, though it counts as NiSi. Any metal from the precursor by itself grows at this compound face's rates, though it would soon cover the face, so such growth may be false. The precursor's carbon has no sink in the model's main runs, so any that stays shuts the face, and limits the growth by assumption. A lack of deposition by the precursor alone, or a window's upper end, is therefore no sign that it's stable. In the other limit, if its carbon can also become graphite with no barrier, which may be too easy, the precursor alone first goes on depositing at 375 °C in rev-vdW-DF2. Only bare C atoms and chains become graphite, so any other fragments can jam the face, and delay that by over 100 K. Growth counts as self-limited at 600 to 650 °C in rev-vdW-DF2; 600 to 650 °C in optB88-vdW, but may not be saturated, since at up to 100 K less the deposit rises steeply with a longer dose. Near or below the simulated amounts of Ni*, DFT's layers rebuild the face or react, so their saturation is unsure, and a real face may go on reacting.", "r²SCAN+rVV10": 798.0}, {"member": "NiSi(111)", "note": "None up to 923 K in rev-vdW-DF2, r²SCAN+rVV10, optB88-vdW and RPBE. The cycles already deposit from 748 K in optB88-vdW (solid C), and only the favouring of that solid keeps this from counting. How much of it would form wasn't calculated. The precursor's carbon has no sink in the model's main runs, so any that stays shuts the face, and limits the growth by assumption. A lack of deposition by the precursor alone, or a window's upper end, is therefore no sign that it's stable. In the other limit, if its carbon can also become graphite with no barrier, which may be too easy, the precursor alone first goes on depositing at 525 °C in rev-vdW-DF2. Only bare C atoms and chains become graphite, so any other fragments can jam the face, and delay that by over 100 K."}, {"member": "NiSi₂(111)", "note": "None up to 923 K in rev-vdW-DF2, r²SCAN+rVV10, optB88-vdW and RPBE. The cycles already deposit from 848 K in r²SCAN+rVV10 (solid SiC), and only the favouring of that solid keeps this from counting. How much of it would form wasn't calculated. Any metal from the precursor by itself grows at this compound face's rates, though it would soon cover the face, so such growth may be false. The precursor's carbon has no sink in the model's main runs, so any that stays shuts the face, and limits the growth by assumption. A lack of deposition by the precursor alone, or a window's upper end, is therefore no sign that it's stable. In the other limit, if its carbon can also become graphite with no barrier, which may be too easy, the precursor alone first goes on depositing at 625 °C in rev-vdW-DF2. Only bare C atoms and chains become graphite, so any other fragments can jam the face, and delay that by over 100 K. Near or below the simulated amounts of Ni*, DFT's layers rebuild the face or react, so their saturation is unsure, and a real face may go on reacting."}, {"member": "δ-Ni₂Si(100)", "note": "None up to 923 K in RPBE. With shared crowding, 798 K. At 300 °C rev-vdW-DF2 favours solid C after NiCp2, by 1.27 eV an atom; and C after Si2Cl6, by 1.04 eV an atom. The model keeps such atoms on top, for another dose to remove, so a real film may be less pure, or that solid. The precursor's carbon has no sink in the model's main runs, so any that stays shuts the face, and limits the growth by assumption. A lack of deposition by the precursor alone, or a window's upper end, is therefore no sign that it's stable. In the other limit, if its carbon can also become graphite with no barrier, which may be too easy, the precursor alone first goes on depositing at 450 °C in rev-vdW-DF2. Only bare C atoms and chains become graphite, so any other fragments can jam the face, and delay that by over 100 K. In rev-vdW-DF2 at 300 to 350 °C a dose converts or removes nearly all of the main solid in the one layer within reach, so with a deeper reach it might go on.", "rev-vdW-DF2": 448.0, "r²SCAN+rVV10": 423.0, "optB88-vdW": 423.0}]}, {"quantity": "the lowest temperature at which the precursor by itself goes on depositing its metal, or a carbide, nitride, oxide or phosphide of it, in K", "methods_and_checks": ["Our own mean-field simulations of thermal ALD on one face of the film, every 25 °C from 50 to 650 °C, with rate constants from plane-wave DFT: rev-vdW-DF2's structures and vibrations, and each functional's single points. Doses are 10 Pa of the precursor for 2 s and 100 Pa of each co-reactant for 10 s. optB88-vdW is close kin to rev-vdW-DF2, and RPBE has no dispersion, which can give a molecule a false barrier to landing. The model has only the film's own surface and buries free carbon only where a quantity says so, so it can miss the decomposition that ends a real window. It assumes that by-products never return, so that an uphill cycle can run, that a dose of Si or B limits itself, and that just one layer of a compound film can react in a cycle, and mixes freely. It also assumes that H and a co-reactant's own species don't crowd the precursor's, though in DFT's layers they do. Many windows rest on that, so a note gives rev-vdW-DF2's value with shared crowding where it differs. Each cycle has its own list of steps, whose choice can change a carbon-bearing precursor's growth hundreds of times, and decide whether there is any. A full layer can jam, since a step's products need their whole size in it, which can give a false lack of growth. Growth can be very sensitive to those sizes: making one residue 7% smaller cut one cycle's a hundredfold, and giving fragments that differ only in H their own sizes, in place of one, moved some onsets by over 200 K, in several functionals alike. Growth counts as the film's where it's near its composition, the precursor doesn't go on depositing with its residues, and no one foreign solid stays favoured, with over one atom a nm² of its foreign elements on the face, through all the doses (in unlimited growth, the precursor's) of the last cycle, or of most of the last ones where they swing. One usually is after some dose, so a real film may be impure. Growth doesn't count as self-limited where a longer dose of the precursor, or of a co-reactant with Al or Zn, was found to raise the deposit steeply, to several layers. All four functionals put every checked deposition from a halide, a carbonyl or RuO4 too far uphill, by about half of its enthalpy's mean size, so a lack of growth, or etching, may be false even where they agree. This model missed our pass mark against published processes (70% of each outcome right, and temperatures within 50 K, better than guessing their median and 75% in order). So did an earlier version, whose cases guided its changes. It ran at its own doses, on flat faces, and is fitted to no case, but wasn't built blind to any. Growth counted, self-limited or not, at any temperature that the paper tried, unless one foreign solid stayed favoured. The figures are rev-vdW-DF2's. Its new cases are too few for a pass. Of 6 processes that grew the metal, it grew it in 3, but all of those are just old cases with one more dose. In 6 that grew an oxide or a nitride, it grew no metal, but nothing else either. For 7 precursors, its temperatures of decomposition were a mean 219 K from the published ones (42% of the absolute temperature; +162 K with its sign), or 120 K (23%; +40 K) if their carbon can become graphite, against 85 K for guessing their median. Many of the published ones are only upper bounds, and one is disputed. On the old cases, which are no test of the changes, it grew the metal in 19 of the 24 that did (RPBE in 4, and rev-vdW-DF2 in 2 if every adsorbate crowds every other), and wrongly in 3 of the 11 that didn't. It was off by 78 K (16%; +58 K) in 18 lowest reported temperatures of growth, against 47 K for guessing, and by 267 K (50%; +255 K) in 8 of decomposition, or 126 K (24%; +37 K) with graphite, against 86 K. Temperatures outside 50 to 650 °C count as those ends, and without graphite 9 of the 15 precursors didn't decompose below 650 °C. Most of the processes that grew the metal burn the ligands of Ru, Rh or Ir, and none confirms the model's growth from a chloride, or of a silicide or an aluminide. The model also missed our pass mark on published processes for Co, Cu, Ni, Pt, W and four nitrides, with no silicide or aluminide among them. They were listed beforehand, but the model was then changed after runs on closely related cycles, and a few weren't calculated. In rev-vdW-DF2 it grew the metal in 13 of 15 that did (7 if every adsorbate crowds every other, and 4 in RPBE), though two of those were only a Cu precursor's own decomposition. The count stayed at 13 until more of nitrogen's steps were added, which made it 14, but that came after these results had been seen, so the gain is no test. It grew the metal in just 2 of 12 more that had been set aside as poorer tests. It grew a conducting nitride in 2 of 10 that did, and only from 450 °C. Of 28 that gave an oxide, another nitride or nothing, it wrongly grew the conductor in 11 (4 with that crowding), and nothing in 14. With O₂ or O₃ as the only co-reactant, all 12 processes of Co, Cu, Ni and W really gave oxides, but it gave the metal in 7. It was off by a mean 122 K (23% of the absolute temperature; +89 K with its sign) in 11 lowest reported temperatures of growth, most of all on the nitrides, against 79 K for guessing their median. In 11 temperatures of decomposition, many only bounds and none on Cu or Ni, it was off by 264 K (51%; +264 K), or 135 K (26%; +84 K) with graphite, against 66 K. Those figures count as 650 °C the 2 that didn't grow below that, and the 7 that didn't decompose (1 with graphite)."], "members": [{"member": "NiSi(010)", "note": "No temperature can be given in r²SCAN+rVV10 and RPBE. With shared crowding, 698 K. Any metal from the precursor by itself grows at this compound face's rates, though it would soon cover the face, so such growth may be false. The precursor's carbon has no sink in the model's main runs, so any that stays shuts the face, and limits the growth by assumption. A lack of deposition by the precursor alone, or a window's upper end, is therefore no sign that it's stable. In the other limit, if its carbon can also become graphite with no barrier, which may be too easy, the precursor alone first goes on depositing at 375 °C in rev-vdW-DF2. Only bare C atoms and chains become graphite, so any other fragments can jam the face, and delay that by over 100 K. Near or below the simulated amounts of Ni*, DFT's layers rebuild the face or react, so their saturation is unsure, and a real face may go on reacting.", "rev-vdW-DF2": 723.0, "optB88-vdW": 723.0}, {"member": "NiSi(111)", "note": "No temperature can be given in rev-vdW-DF2, r²SCAN+rVV10, optB88-vdW and RPBE. With shared crowding, 898 K. The precursor's carbon has no sink in the model's main runs, so any that stays shuts the face, and limits the growth by assumption. A lack of deposition by the precursor alone, or a window's upper end, is therefore no sign that it's stable. In the other limit, if its carbon can also become graphite with no barrier, which may be too easy, the precursor alone first goes on depositing at 525 °C in rev-vdW-DF2. Only bare C atoms and chains become graphite, so any other fragments can jam the face, and delay that by over 100 K."}, {"member": "NiSi₂(111)", "note": "No temperature can be given in r²SCAN+rVV10 and RPBE. Any metal from the precursor by itself grows at this compound face's rates, though it would soon cover the face, so such growth may be false. The precursor's carbon has no sink in the model's main runs, so any that stays shuts the face, and limits the growth by assumption. A lack of deposition by the precursor alone, or a window's upper end, is therefore no sign that it's stable. In the other limit, if its carbon can also become graphite with no barrier, which may be too easy, the precursor alone first goes on depositing at 625 °C in rev-vdW-DF2. Only bare C atoms and chains become graphite, so any other fragments can jam the face, and delay that by over 100 K. Near or below the simulated amounts of Ni*, DFT's layers rebuild the face or react, so their saturation is unsure, and a real face may go on reacting.", "rev-vdW-DF2": 923.0, "optB88-vdW": 898.0}, {"member": "δ-Ni₂Si(100)", "note": "No temperature can be given in rev-vdW-DF2, r²SCAN+rVV10, optB88-vdW and RPBE. With shared crowding, 798 K. The precursor's carbon has no sink in the model's main runs, so any that stays shuts the face, and limits the growth by assumption. A lack of deposition by the precursor alone, or a window's upper end, is therefore no sign that it's stable. In the other limit, if its carbon can also become graphite with no barrier, which may be too easy, the precursor alone first goes on depositing at 450 °C in rev-vdW-DF2. Only bare C atoms and chains become graphite, so any other fragments can jam the face, and delay that by over 100 K."}], "agreement": {"margin": 25.0, "optB88-vdW against rev-vdW-DF2": {"on_each_member's_sign": {"agree": 2, "disagree": 0}, "on_each_pair's_order": {"agree": 1, "disagree": 0}, "mean_difference": -12.5, "mean_absolute_difference_as_percent_of_the_mean_size": 1.5, "mean_absolute_difference_in_changes_between_members_as_percent_of_their_mean_size": 12.5}}}, {"quantity": "the lowest temperature at which one dose of the precursor by itself leaves a C atom a nm² in broken ligands, in K", "methods_and_checks": ["Our own mean-field simulations of thermal ALD on one face of the film, every 25 °C from 50 to 650 °C, with rate constants from plane-wave DFT: rev-vdW-DF2's structures and vibrations, and each functional's single points. Doses are 10 Pa of the precursor for 2 s and 100 Pa of each co-reactant for 10 s. optB88-vdW is close kin to rev-vdW-DF2, and RPBE has no dispersion, which can give a molecule a false barrier to landing. The model has only the film's own surface and buries free carbon only where a quantity says so, so it can miss the decomposition that ends a real window. It assumes that by-products never return, so that an uphill cycle can run, that a dose of Si or B limits itself, and that just one layer of a compound film can react in a cycle, and mixes freely. It also assumes that H and a co-reactant's own species don't crowd the precursor's, though in DFT's layers they do. Many windows rest on that, so a note gives rev-vdW-DF2's value with shared crowding where it differs. Each cycle has its own list of steps, whose choice can change a carbon-bearing precursor's growth hundreds of times, and decide whether there is any. A full layer can jam, since a step's products need their whole size in it, which can give a false lack of growth. Growth can be very sensitive to those sizes: making one residue 7% smaller cut one cycle's a hundredfold, and giving fragments that differ only in H their own sizes, in place of one, moved some onsets by over 200 K, in several functionals alike. Growth counts as the film's where it's near its composition, the precursor doesn't go on depositing with its residues, and no one foreign solid stays favoured, with over one atom a nm² of its foreign elements on the face, through all the doses (in unlimited growth, the precursor's) of the last cycle, or of most of the last ones where they swing. One usually is after some dose, so a real film may be impure. Growth doesn't count as self-limited where a longer dose of the precursor, or of a co-reactant with Al or Zn, was found to raise the deposit steeply, to several layers. All four functionals put every checked deposition from a halide, a carbonyl or RuO4 too far uphill, by about half of its enthalpy's mean size, so a lack of growth, or etching, may be false even where they agree. This model missed our pass mark against published processes (70% of each outcome right, and temperatures within 50 K, better than guessing their median and 75% in order). So did an earlier version, whose cases guided its changes. It ran at its own doses, on flat faces, and is fitted to no case, but wasn't built blind to any. Growth counted, self-limited or not, at any temperature that the paper tried, unless one foreign solid stayed favoured. The figures are rev-vdW-DF2's. Its new cases are too few for a pass. Of 6 processes that grew the metal, it grew it in 3, but all of those are just old cases with one more dose. In 6 that grew an oxide or a nitride, it grew no metal, but nothing else either. For 7 precursors, its temperatures of decomposition were a mean 219 K from the published ones (42% of the absolute temperature; +162 K with its sign), or 120 K (23%; +40 K) if their carbon can become graphite, against 85 K for guessing their median. Many of the published ones are only upper bounds, and one is disputed. On the old cases, which are no test of the changes, it grew the metal in 19 of the 24 that did (RPBE in 4, and rev-vdW-DF2 in 2 if every adsorbate crowds every other), and wrongly in 3 of the 11 that didn't. It was off by 78 K (16%; +58 K) in 18 lowest reported temperatures of growth, against 47 K for guessing, and by 267 K (50%; +255 K) in 8 of decomposition, or 126 K (24%; +37 K) with graphite, against 86 K. Temperatures outside 50 to 650 °C count as those ends, and without graphite 9 of the 15 precursors didn't decompose below 650 °C. Most of the processes that grew the metal burn the ligands of Ru, Rh or Ir, and none confirms the model's growth from a chloride, or of a silicide or an aluminide. The model also missed our pass mark on published processes for Co, Cu, Ni, Pt, W and four nitrides, with no silicide or aluminide among them. They were listed beforehand, but the model was then changed after runs on closely related cycles, and a few weren't calculated. In rev-vdW-DF2 it grew the metal in 13 of 15 that did (7 if every adsorbate crowds every other, and 4 in RPBE), though two of those were only a Cu precursor's own decomposition. The count stayed at 13 until more of nitrogen's steps were added, which made it 14, but that came after these results had been seen, so the gain is no test. It grew the metal in just 2 of 12 more that had been set aside as poorer tests. It grew a conducting nitride in 2 of 10 that did, and only from 450 °C. Of 28 that gave an oxide, another nitride or nothing, it wrongly grew the conductor in 11 (4 with that crowding), and nothing in 14. With O₂ or O₃ as the only co-reactant, all 12 processes of Co, Cu, Ni and W really gave oxides, but it gave the metal in 7. It was off by a mean 122 K (23% of the absolute temperature; +89 K with its sign) in 11 lowest reported temperatures of growth, most of all on the nitrides, against 79 K for guessing their median. In 11 temperatures of decomposition, many only bounds and none on Cu or Ni, it was off by 264 K (51%; +264 K), or 135 K (26%; +84 K) with graphite, against 66 K. Those figures count as 650 °C the 2 that didn't grow below that, and the 7 that didn't decompose (1 with graphite)."], "members": [{"member": "NiSi(010)", "note": "None up to 923 K in RPBE. Perhaps lower in rev-vdW-DF2, r²SCAN+rVV10 and optB88-vdW. Any metal from the precursor by itself grows at this compound face's rates, though it would soon cover the face, so such growth may be false. The precursor's carbon has no sink in the model's main runs, so any that stays shuts the face, and limits the growth by assumption. A lack of deposition by the precursor alone, or a window's upper end, is therefore no sign that it's stable. In the other limit, if its carbon can also become graphite with no barrier, which may be too easy, the precursor alone first goes on depositing at 375 °C in rev-vdW-DF2. Only bare C atoms and chains become graphite, so any other fragments can jam the face, and delay that by over 100 K. Near or below the simulated amounts of Ni*, DFT's layers rebuild the face or react, so their saturation is unsure, and a real face may go on reacting.", "rev-vdW-DF2": 323.0, "r²SCAN+rVV10": 323.0, "optB88-vdW": 323.0}, {"member": "NiSi(111)", "note": "None up to 923 K in RPBE. Perhaps lower in rev-vdW-DF2, r²SCAN+rVV10 and optB88-vdW. The precursor's carbon has no sink in the model's main runs, so any that stays shuts the face, and limits the growth by assumption. A lack of deposition by the precursor alone, or a window's upper end, is therefore no sign that it's stable. In the other limit, if its carbon can also become graphite with no barrier, which may be too easy, the precursor alone first goes on depositing at 525 °C in rev-vdW-DF2. Only bare C atoms and chains become graphite, so any other fragments can jam the face, and delay that by over 100 K.", "rev-vdW-DF2": 323.0, "r²SCAN+rVV10": 323.0, "optB88-vdW": 323.0}, {"member": "NiSi₂(111)", "note": "None up to 923 K in RPBE. Perhaps lower in rev-vdW-DF2 and optB88-vdW. With shared crowding, 473 K. Any metal from the precursor by itself grows at this compound face's rates, though it would soon cover the face, so such growth may be false. The precursor's carbon has no sink in the model's main runs, so any that stays shuts the face, and limits the growth by assumption. A lack of deposition by the precursor alone, or a window's upper end, is therefore no sign that it's stable. In the other limit, if its carbon can also become graphite with no barrier, which may be too easy, the precursor alone first goes on depositing at 625 °C in rev-vdW-DF2. Only bare C atoms and chains become graphite, so any other fragments can jam the face, and delay that by over 100 K. Near or below the simulated amounts of Ni*, DFT's layers rebuild the face or react, so their saturation is unsure, and a real face may go on reacting.", "rev-vdW-DF2": 323.0, "r²SCAN+rVV10": 348.0, "optB88-vdW": 323.0}, {"member": "δ-Ni₂Si(100)", "note": "None up to 923 K in RPBE. Perhaps lower in rev-vdW-DF2, r²SCAN+rVV10 and optB88-vdW. With shared crowding, 373 K. The precursor's carbon has no sink in the model's main runs, so any that stays shuts the face, and limits the growth by assumption. A lack of deposition by the precursor alone, or a window's upper end, is therefore no sign that it's stable. In the other limit, if its carbon can also become graphite with no barrier, which may be too easy, the precursor alone first goes on depositing at 450 °C in rev-vdW-DF2. Only bare C atoms and chains become graphite, so any other fragments can jam the face, and delay that by over 100 K.", "rev-vdW-DF2": 323.0, "r²SCAN+rVV10": 323.0, "optB88-vdW": 323.0}], "agreement": {"margin": 25.0, "all methods": {"on_each_member's_sign": {"agree": 4, "disagree": 0}, "on_each_pair's_order": {"agree": 0, "disagree": 0, "too_close_to_tell": 6}}, "r²SCAN+rVV10 against rev-vdW-DF2": {"on_each_member's_sign": {"agree": 4, "disagree": 0}, "on_each_pair's_order": {"agree": 0, "disagree": 0, "too_close_to_tell": 6}, "mean_difference": 6.25, "mean_absolute_difference_as_percent_of_the_mean_size": 1.9, "mean_absolute_difference_in_changes_between_members_as_percent_of_their_mean_size": null}, "optB88-vdW against rev-vdW-DF2": {"on_each_member's_sign": {"agree": 4, "disagree": 0}, "on_each_pair's_order": {"agree": 0, "disagree": 0, "too_close_to_tell": 6}, "mean_difference": 0.0, "mean_absolute_difference_as_percent_of_the_mean_size": 0.0, "mean_absolute_difference_in_changes_between_members_as_percent_of_their_mean_size": null}}}, {"quantity": "the lowest temperature at which the precursor by itself goes on depositing if its carbon can also become graphite with no barrier, in K", "methods_and_checks": ["Our own mean-field simulations of thermal ALD on one face of the film, every 25 °C from 50 to 650 °C, with rate constants from plane-wave DFT: rev-vdW-DF2's structures and vibrations, and each functional's single points. Doses are 10 Pa of the precursor for 2 s and 100 Pa of each co-reactant for 10 s. optB88-vdW is close kin to rev-vdW-DF2, and RPBE has no dispersion, which can give a molecule a false barrier to landing. The model has only the film's own surface and buries free carbon only where a quantity says so, so it can miss the decomposition that ends a real window. It assumes that by-products never return, so that an uphill cycle can run, that a dose of Si or B limits itself, and that just one layer of a compound film can react in a cycle, and mixes freely. It also assumes that H and a co-reactant's own species don't crowd the precursor's, though in DFT's layers they do. Many windows rest on that, so a note gives rev-vdW-DF2's value with shared crowding where it differs. Each cycle has its own list of steps, whose choice can change a carbon-bearing precursor's growth hundreds of times, and decide whether there is any. A full layer can jam, since a step's products need their whole size in it, which can give a false lack of growth. Growth can be very sensitive to those sizes: making one residue 7% smaller cut one cycle's a hundredfold, and giving fragments that differ only in H their own sizes, in place of one, moved some onsets by over 200 K, in several functionals alike. Growth counts as the film's where it's near its composition, the precursor doesn't go on depositing with its residues, and no one foreign solid stays favoured, with over one atom a nm² of its foreign elements on the face, through all the doses (in unlimited growth, the precursor's) of the last cycle, or of most of the last ones where they swing. One usually is after some dose, so a real film may be impure. Growth doesn't count as self-limited where a longer dose of the precursor, or of a co-reactant with Al or Zn, was found to raise the deposit steeply, to several layers. All four functionals put every checked deposition from a halide, a carbonyl or RuO4 too far uphill, by about half of its enthalpy's mean size, so a lack of growth, or etching, may be false even where they agree. This model missed our pass mark against published processes (70% of each outcome right, and temperatures within 50 K, better than guessing their median and 75% in order). So did an earlier version, whose cases guided its changes. It ran at its own doses, on flat faces, and is fitted to no case, but wasn't built blind to any. Growth counted, self-limited or not, at any temperature that the paper tried, unless one foreign solid stayed favoured. The figures are rev-vdW-DF2's. Its new cases are too few for a pass. Of 6 processes that grew the metal, it grew it in 3, but all of those are just old cases with one more dose. In 6 that grew an oxide or a nitride, it grew no metal, but nothing else either. For 7 precursors, its temperatures of decomposition were a mean 219 K from the published ones (42% of the absolute temperature; +162 K with its sign), or 120 K (23%; +40 K) if their carbon can become graphite, against 85 K for guessing their median. Many of the published ones are only upper bounds, and one is disputed. On the old cases, which are no test of the changes, it grew the metal in 19 of the 24 that did (RPBE in 4, and rev-vdW-DF2 in 2 if every adsorbate crowds every other), and wrongly in 3 of the 11 that didn't. It was off by 78 K (16%; +58 K) in 18 lowest reported temperatures of growth, against 47 K for guessing, and by 267 K (50%; +255 K) in 8 of decomposition, or 126 K (24%; +37 K) with graphite, against 86 K. Temperatures outside 50 to 650 °C count as those ends, and without graphite 9 of the 15 precursors didn't decompose below 650 °C. Most of the processes that grew the metal burn the ligands of Ru, Rh or Ir, and none confirms the model's growth from a chloride, or of a silicide or an aluminide. The model also missed our pass mark on published processes for Co, Cu, Ni, Pt, W and four nitrides, with no silicide or aluminide among them. They were listed beforehand, but the model was then changed after runs on closely related cycles, and a few weren't calculated. In rev-vdW-DF2 it grew the metal in 13 of 15 that did (7 if every adsorbate crowds every other, and 4 in RPBE), though two of those were only a Cu precursor's own decomposition. The count stayed at 13 until more of nitrogen's steps were added, which made it 14, but that came after these results had been seen, so the gain is no test. It grew the metal in just 2 of 12 more that had been set aside as poorer tests. It grew a conducting nitride in 2 of 10 that did, and only from 450 °C. Of 28 that gave an oxide, another nitride or nothing, it wrongly grew the conductor in 11 (4 with that crowding), and nothing in 14. With O₂ or O₃ as the only co-reactant, all 12 processes of Co, Cu, Ni and W really gave oxides, but it gave the metal in 7. It was off by a mean 122 K (23% of the absolute temperature; +89 K with its sign) in 11 lowest reported temperatures of growth, most of all on the nitrides, against 79 K for guessing their median. In 11 temperatures of decomposition, many only bounds and none on Cu or Ni, it was off by 264 K (51%; +264 K), or 135 K (26%; +84 K) with graphite, against 66 K. Those figures count as 650 °C the 2 that didn't grow below that, and the 7 that didn't decompose (1 with graphite)."], "members": [{"member": "NiSi(010)", "note": "No temperature can be given in RPBE. With shared crowding, 673 K. Any metal from the precursor by itself grows at this compound face's rates, though it would soon cover the face, so such growth may be false. The precursor's carbon has no sink in the model's main runs, so any that stays shuts the face, and limits the growth by assumption. A lack of deposition by the precursor alone, or a window's upper end, is therefore no sign that it's stable. In the other limit, if its carbon can also become graphite with no barrier, which may be too easy, the precursor alone first goes on depositing at 375 °C in rev-vdW-DF2. Only bare C atoms and chains become graphite, so any other fragments can jam the face, and delay that by over 100 K. Near or below the simulated amounts of Ni*, DFT's layers rebuild the face or react, so their saturation is unsure, and a real face may go on reacting.", "rev-vdW-DF2": 648.0, "r²SCAN+rVV10": 673.0, "optB88-vdW": 673.0}, {"member": "NiSi(111)", "note": "No temperature can be given in RPBE. With shared crowding, 823 K. The precursor's carbon has no sink in the model's main runs, so any that stays shuts the face, and limits the growth by assumption. A lack of deposition by the precursor alone, or a window's upper end, is therefore no sign that it's stable. In the other limit, if its carbon can also become graphite with no barrier, which may be too easy, the precursor alone first goes on depositing at 525 °C in rev-vdW-DF2. Only bare C atoms and chains become graphite, so any other fragments can jam the face, and delay that by over 100 K.", "rev-vdW-DF2": 798.0, "r²SCAN+rVV10": 773.0, "optB88-vdW": 773.0}, {"member": "NiSi₂(111)", "note": "No temperature can be given in r²SCAN+rVV10 and RPBE. With shared crowding, none. Any metal from the precursor by itself grows at this compound face's rates, though it would soon cover the face, so such growth may be false. The precursor's carbon has no sink in the model's main runs, so any that stays shuts the face, and limits the growth by assumption. A lack of deposition by the precursor alone, or a window's upper end, is therefore no sign that it's stable. In the other limit, if its carbon can also become graphite with no barrier, which may be too easy, the precursor alone first goes on depositing at 625 °C in rev-vdW-DF2. Only bare C atoms and chains become graphite, so any other fragments can jam the face, and delay that by over 100 K. Near or below the simulated amounts of Ni*, DFT's layers rebuild the face or react, so their saturation is unsure, and a real face may go on reacting.", "rev-vdW-DF2": 898.0, "optB88-vdW": 898.0}, {"member": "δ-Ni₂Si(100)", "note": "No temperature can be given in RPBE. With shared crowding, 748 K. The precursor's carbon has no sink in the model's main runs, so any that stays shuts the face, and limits the growth by assumption. A lack of deposition by the precursor alone, or a window's upper end, is therefore no sign that it's stable. In the other limit, if its carbon can also become graphite with no barrier, which may be too easy, the precursor alone first goes on depositing at 450 °C in rev-vdW-DF2. Only bare C atoms and chains become graphite, so any other fragments can jam the face, and delay that by over 100 K.", "rev-vdW-DF2": 723.0, "r²SCAN+rVV10": 748.0, "optB88-vdW": 723.0}], "agreement": {"margin": 25.0, "all methods": {"on_each_member's_sign": {"agree": 4, "disagree": 0}, "on_each_pair's_order": {"agree": 5, "disagree": 0, "too_close_to_tell": 1}}, "optB88-vdW against rev-vdW-DF2": {"on_each_member's_sign": {"agree": 4, "disagree": 0}, "on_each_pair's_order": {"agree": 6, "disagree": 0}, "mean_difference": 0.0, "mean_absolute_difference_as_percent_of_the_mean_size": 1.6, "mean_absolute_difference_in_changes_between_members_as_percent_of_their_mean_size": 18.2}, "r²SCAN+rVV10 against rev-vdW-DF2": {"on_each_member's_sign": {"agree": 3, "disagree": 0}, "on_each_pair's_order": {"agree": 2, "disagree": 0, "too_close_to_tell": 1}, "mean_difference": 8.33, "mean_absolute_difference_as_percent_of_the_mean_size": 3.5, "mean_absolute_difference_in_changes_between_members_as_percent_of_their_mean_size": 33.3}}}, {"quantity": "the width of the film's window of self-limited growth up to 400 °C, in K (25 for each temperature in it)", "methods_and_checks": ["Our own mean-field simulations of thermal ALD on one face of the film, every 25 °C from 50 to 650 °C, with rate constants from plane-wave DFT: rev-vdW-DF2's structures and vibrations, and each functional's single points. Doses are 10 Pa of the precursor for 2 s and 100 Pa of each co-reactant for 10 s. optB88-vdW is close kin to rev-vdW-DF2, and RPBE has no dispersion, which can give a molecule a false barrier to landing. The model has only the film's own surface and buries free carbon only where a quantity says so, so it can miss the decomposition that ends a real window. It assumes that by-products never return, so that an uphill cycle can run, that a dose of Si or B limits itself, and that just one layer of a compound film can react in a cycle, and mixes freely. It also assumes that H and a co-reactant's own species don't crowd the precursor's, though in DFT's layers they do. Many windows rest on that, so a note gives rev-vdW-DF2's value with shared crowding where it differs. Each cycle has its own list of steps, whose choice can change a carbon-bearing precursor's growth hundreds of times, and decide whether there is any. A full layer can jam, since a step's products need their whole size in it, which can give a false lack of growth. Growth can be very sensitive to those sizes: making one residue 7% smaller cut one cycle's a hundredfold, and giving fragments that differ only in H their own sizes, in place of one, moved some onsets by over 200 K, in several functionals alike. Growth counts as the film's where it's near its composition, the precursor doesn't go on depositing with its residues, and no one foreign solid stays favoured, with over one atom a nm² of its foreign elements on the face, through all the doses (in unlimited growth, the precursor's) of the last cycle, or of most of the last ones where they swing. One usually is after some dose, so a real film may be impure. Growth doesn't count as self-limited where a longer dose of the precursor, or of a co-reactant with Al or Zn, was found to raise the deposit steeply, to several layers. All four functionals put every checked deposition from a halide, a carbonyl or RuO4 too far uphill, by about half of its enthalpy's mean size, so a lack of growth, or etching, may be false even where they agree. This model missed our pass mark against published processes (70% of each outcome right, and temperatures within 50 K, better than guessing their median and 75% in order). So did an earlier version, whose cases guided its changes. It ran at its own doses, on flat faces, and is fitted to no case, but wasn't built blind to any. Growth counted, self-limited or not, at any temperature that the paper tried, unless one foreign solid stayed favoured. The figures are rev-vdW-DF2's. Its new cases are too few for a pass. Of 6 processes that grew the metal, it grew it in 3, but all of those are just old cases with one more dose. In 6 that grew an oxide or a nitride, it grew no metal, but nothing else either. For 7 precursors, its temperatures of decomposition were a mean 219 K from the published ones (42% of the absolute temperature; +162 K with its sign), or 120 K (23%; +40 K) if their carbon can become graphite, against 85 K for guessing their median. Many of the published ones are only upper bounds, and one is disputed. On the old cases, which are no test of the changes, it grew the metal in 19 of the 24 that did (RPBE in 4, and rev-vdW-DF2 in 2 if every adsorbate crowds every other), and wrongly in 3 of the 11 that didn't. It was off by 78 K (16%; +58 K) in 18 lowest reported temperatures of growth, against 47 K for guessing, and by 267 K (50%; +255 K) in 8 of decomposition, or 126 K (24%; +37 K) with graphite, against 86 K. Temperatures outside 50 to 650 °C count as those ends, and without graphite 9 of the 15 precursors didn't decompose below 650 °C. Most of the processes that grew the metal burn the ligands of Ru, Rh or Ir, and none confirms the model's growth from a chloride, or of a silicide or an aluminide. The model also missed our pass mark on published processes for Co, Cu, Ni, Pt, W and four nitrides, with no silicide or aluminide among them. They were listed beforehand, but the model was then changed after runs on closely related cycles, and a few weren't calculated. In rev-vdW-DF2 it grew the metal in 13 of 15 that did (7 if every adsorbate crowds every other, and 4 in RPBE), though two of those were only a Cu precursor's own decomposition. The count stayed at 13 until more of nitrogen's steps were added, which made it 14, but that came after these results had been seen, so the gain is no test. It grew the metal in just 2 of 12 more that had been set aside as poorer tests. It grew a conducting nitride in 2 of 10 that did, and only from 450 °C. Of 28 that gave an oxide, another nitride or nothing, it wrongly grew the conductor in 11 (4 with that crowding), and nothing in 14. With O₂ or O₃ as the only co-reactant, all 12 processes of Co, Cu, Ni and W really gave oxides, but it gave the metal in 7. It was off by a mean 122 K (23% of the absolute temperature; +89 K with its sign) in 11 lowest reported temperatures of growth, most of all on the nitrides, against 79 K for guessing their median. In 11 temperatures of decomposition, many only bounds and none on Cu or Ni, it was off by 264 K (51%; +264 K), or 135 K (26%; +84 K) with graphite, against 66 K. Those figures count as 650 °C the 2 that didn't grow below that, and the 7 that didn't decompose (1 with graphite)."], "members": [{"member": "NiSi(010)", "note": "At 525 to 575 °C in r²SCAN+rVV10 the deposit's ratio of Si to Ni is over an eighth off 1, so some or all of it is another silicide or the metal, though it counts as NiSi. Any metal from the precursor by itself grows at this compound face's rates, though it would soon cover the face, so such growth may be false. The precursor's carbon has no sink in the model's main runs, so any that stays shuts the face, and limits the growth by assumption. A lack of deposition by the precursor alone, or a window's upper end, is therefore no sign that it's stable. In the other limit, if its carbon can also become graphite with no barrier, which may be too easy, the precursor alone first goes on depositing at 375 °C in rev-vdW-DF2. Only bare C atoms and chains become graphite, so any other fragments can jam the face, and delay that by over 100 K. Growth counts as self-limited at 600 to 650 °C in rev-vdW-DF2; 600 to 650 °C in optB88-vdW, but may not be saturated, since at up to 100 K less the deposit rises steeply with a longer dose. Near or below the simulated amounts of Ni*, DFT's layers rebuild the face or react, so their saturation is unsure, and a real face may go on reacting.", "rev-vdW-DF2": 0.0, "r²SCAN+rVV10": 0.0, "optB88-vdW": 0.0, "RPBE": 0.0}, {"member": "NiSi(111)", "note": "The precursor's carbon has no sink in the model's main runs, so any that stays shuts the face, and limits the growth by assumption. A lack of deposition by the precursor alone, or a window's upper end, is therefore no sign that it's stable. In the other limit, if its carbon can also become graphite with no barrier, which may be too easy, the precursor alone first goes on depositing at 525 °C in rev-vdW-DF2. Only bare C atoms and chains become graphite, so any other fragments can jam the face, and delay that by over 100 K.", "rev-vdW-DF2": 0.0, "r²SCAN+rVV10": 0.0, "optB88-vdW": 0.0, "RPBE": 0.0}, {"member": "NiSi₂(111)", "note": "Any metal from the precursor by itself grows at this compound face's rates, though it would soon cover the face, so such growth may be false. The precursor's carbon has no sink in the model's main runs, so any that stays shuts the face, and limits the growth by assumption. A lack of deposition by the precursor alone, or a window's upper end, is therefore no sign that it's stable. In the other limit, if its carbon can also become graphite with no barrier, which may be too easy, the precursor alone first goes on depositing at 625 °C in rev-vdW-DF2. Only bare C atoms and chains become graphite, so any other fragments can jam the face, and delay that by over 100 K. Near or below the simulated amounts of Ni*, DFT's layers rebuild the face or react, so their saturation is unsure, and a real face may go on reacting.", "rev-vdW-DF2": 0.0, "r²SCAN+rVV10": 0.0, "optB88-vdW": 0.0, "RPBE": 0.0}, {"member": "δ-Ni₂Si(100)", "note": "With shared crowding, 0 K. At 300 °C rev-vdW-DF2 favours solid C after NiCp2, by 1.27 eV an atom; and C after Si2Cl6, by 1.04 eV an atom. The model keeps such atoms on top, for another dose to remove, so a real film may be less pure, or that solid. The precursor's carbon has no sink in the model's main runs, so any that stays shuts the face, and limits the growth by assumption. A lack of deposition by the precursor alone, or a window's upper end, is therefore no sign that it's stable. In the other limit, if its carbon can also become graphite with no barrier, which may be too easy, the precursor alone first goes on depositing at 450 °C in rev-vdW-DF2. Only bare C atoms and chains become graphite, so any other fragments can jam the face, and delay that by over 100 K. In rev-vdW-DF2 at 300 to 350 °C a dose converts or removes nearly all of the main solid in the one layer within reach, so with a deeper reach it might go on.", "rev-vdW-DF2": 250.0, "r²SCAN+rVV10": 275.0, "optB88-vdW": 275.0, "RPBE": 0.0}], "agreement": {"margin": 25.0, "all methods but RPBE": {"on_each_member's_sign": {"agree": 1, "disagree": 0, "too_close_to_tell": 3}, "on_each_pair's_order": {"agree": 3, "disagree": 0, "too_close_to_tell": 3}}, "all methods": {"on_each_member's_sign": {"agree": 0, "disagree": 0, "too_close_to_tell": 4}, "on_each_pair's_order": {"agree": 0, "disagree": 0, "too_close_to_tell": 6}}, "r²SCAN+rVV10 against rev-vdW-DF2": {"on_each_member's_sign": {"agree": 1, "disagree": 0, "too_close_to_tell": 3}, "on_each_pair's_order": {"agree": 3, "disagree": 0, "too_close_to_tell": 3}, "mean_difference": 6.25, "mean_absolute_difference_as_percent_of_the_mean_size": 10.0, "mean_absolute_difference_in_changes_between_members_as_percent_of_their_mean_size": 10.0}, "optB88-vdW against rev-vdW-DF2": {"on_each_member's_sign": {"agree": 1, "disagree": 0, "too_close_to_tell": 3}, "on_each_pair's_order": {"agree": 3, "disagree": 0, "too_close_to_tell": 3}, "mean_difference": 6.25, "mean_absolute_difference_as_percent_of_the_mean_size": 10.0, "mean_absolute_difference_in_changes_between_members_as_percent_of_their_mean_size": 10.0}, "RPBE against rev-vdW-DF2": {"on_each_member's_sign": {"agree": 0, "disagree": 0, "too_close_to_tell": 4}, "on_each_pair's_order": {"agree": 0, "disagree": 0, "too_close_to_tell": 6}, "mean_difference": -62.5, "mean_absolute_difference_as_percent_of_the_mean_size": 100.0, "mean_absolute_difference_in_changes_between_members_as_percent_of_their_mean_size": 100.0}}}]}